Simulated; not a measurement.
{"material": "amorphous As₉Si₇Se₈₄", "family": "chalcogenide glasses", "design": {"Ge": 0, "As": 9, "Sb": 0, "Si": 7, "Ga": 0, "chalcogens": {"Se": 100}}, "nominal_atomic_percent": {"As": 9, "Si": 7, "Se": 84.0}, "method": "One small cell of this glass, which a learned potential quenched from the melt. r²SCAN-D3 in the DFT code relaxed the atoms without spin, in a cell whose volume the potential had set, and HSE06 was run on the result. A gap lies between a cell's highest filled and lowest empty levels at Γ. The gap without tail states leaves about four orbitals per hundred atoms out of each band. The formation energy is from the elements' crystals, with no correction. The quench is many orders of magnitude faster than any real melt's, and the glass has no hydrogen or pores, so a deposited film may be denser or lighter. This composition may crystallise or unmix when it is really melted. In tests r²SCAN-D3 lowered the potential's resting cells by 20 to 75 meV/atom, so the potential's structures are approximate.", "check_against_measurements": "None of these values has been checked against measurements.", "atoms_in_the_cell": {"As": 8, "Se": 68, "Si": 5}, "shows_crystalline_order": false, "formation_energy_ev_per_atom": -0.033, "r2scan_gap_ev": 1.364, "r2scan_gap_without_tail_states_ev": 1.64, "hse06_gap_ev": 1.936, "hse06_gap_without_tail_states_ev": 2.25, "relaxation": {"converged": true, "steps": 40, "energy_change_ev": -4.481, "largest_force_left_ev_per_angstrom": 0.04}, "structure_from_the_learned_potential": {"cubic_cell_side_angstrom": 13.707, "positions_angstrom": {"As": [[0.895, 9.98, 10.315], [12.397, 13.031, 1.046], [6.765, 6.706, 5.618], [6.027, 9.612, 9.604], [9.677, 1.35, 0.036], [1.808, 2.646, 4.169], [1.568, 11.84, 2.6], [12.54, 6.605, 3.248]], "Se": [[9.011, 6.288, 2.873], [0.919, 0.148, 1.464], [7.149, 12.02, 4.967], [3.763, 9.328, 1.345], [5.434, 8.65, 6.194], [0.93, 2.326, 6.415], [6.182, 3.767, 10.435], [5.388, 12.621, 6.423], [1.862, 11.027, 8.366], [3.97, 5.416, 7.262], [10.77, 7.389, 1.782], [0.665, 6.417, 10.017], [2.59, 4.614, 12.094], [2.73, 6.215, 0.129], [11.148, 10.764, 3.334], [11.281, 10.895, 8.417], [11.078, 6.463, 6.496], [11.107, 9.96, 13.248], [3.4, 7.666, 6.833], [13.361, 0.292, 8.579], [6.288, 3.39, 0.181], [8.95, 2.625, 8.472], [2.275, 13.003, 4.608], [9.1, 11.503, 2.411], [10.577, 0.65, 4.054], [8.159, 6.501, 12.9], [11.928, 12.546, 4.678], [7.361, 2.656, 5.252], [9.426, 11.526, 0.054], [12.466, 3.474, 11.146], [12.096, 12.494, 9.922], [9.552, 7.819, 7.705], [4.146, 2.537, 4.866], [9.266, 11.988, 7.85], [2.796, 8.547, 10.815], [11.88, 0.797, 12.921], [5.42, 5.935, 3.767], [12.122, 2.435, 3.792], [10.171, 3.714, 0.51], [9.782, 6.612, 9.762], [12.46, 3.123, 6.021], [8.701, 1.379, 11.542], [8.364, 10.464, 6.275], [6.686, 1.699, 1.779], [0.499, 6.993, 0.18], [1.76, 13.14, 11.542], [13.136, 11.116, 13.435], [12.92, 4.694, 9.196], [0.478, 8.064, 2.258], [10.62, 4.682, 12.11], [6.063, 8.963, 0.995], [4.398, 10.198, 11.297], [8.027, 9.804, 10.976], [9.176, 3.681, 6.377], [6.624, 2.378, 8.576], [8.261, 2.857, 3.085], [2.829, 2.481, 9.738], [3.705, 11.672, 1.463], [13.329, 8.324, 9.077], [3.407, 0.626, 8.356], [8.198, 8.057, 4.215], [5.233, 0.315, 11.919], [3.678, 11.31, 5.445], [5.923, 6.859, 13.669], [2.47, 2.595, 13.369], [1.822, 5.081, 4.165], [6.042, 7.185, 9.786], [12.187, 8.051, 5.164]], "Si": [[6.593, 2.154, 12.001], [1.689, 13.119, 9.248], [3.912, 4.795, 5.049], [8.006, 7.532, 10.876], [3.152, 1.259, 11.643]]}}, "structure_relaxed_by_dft": {"cubic_cell_side_angstrom": 13.707, "positions_angstrom": {"As": [[0.956, 9.567, 10.365], [12.382, 12.93, 1.062], [6.448, 6.677, 5.549], [5.602, 9.853, 9.503], [9.983, 1.599, 0.157], [1.928, 2.489, 4.069], [1.756, 11.798, 2.719], [12.503, 6.645, 3.196]], "Se": [[9.082, 5.936, 3.103], [0.93, 13.686, 1.509], [6.972, 12.073, 5.393], [4.081, 9.172, 2.136], [5.454, 8.856, 5.672], [0.376, 2.091, 5.89], [6.565, 4.093, 10.593], [5.364, 13.137, 6.734], [1.742, 11.089, 8.612], [3.797, 5.795, 7.012], [10.54, 7.372, 1.977], [0.793, 6.087, 8.744], [3.321, 4.76, 12.554], [2.617, 6.266, 0.357], [10.842, 10.317, 3.477], [11.506, 11.016, 8.121], [11.37, 6.377, 6.547], [11.038, 9.974, 13.238], [3.339, 8.031, 6.5], [13.078, 0.303, 9.349], [6.714, 3.441, 0.384], [7.781, 1.498, 8.06], [3.37, 13.21, 3.847], [9.076, 11.292, 2.456], [10.683, 0.001, 4.914], [8.346, 7.27, 12.721], [12.249, 12.066, 4.473], [7.537, 3.13, 4.713], [9.561, 11.63, 0.055], [13.144, 4.198, 11.714], [11.894, 12.125, 10.141], [9.519, 7.433, 7.42], [4.026, 2.673, 5.266], [9.625, 12.102, 7.305], [2.812, 8.075, 10.629], [12.132, 0.893, 13.048], [5.283, 5.881, 3.565], [11.342, 1.684, 3.326], [10.613, 3.947, 0.613], [10.14, 7.688, 9.873], [12.346, 3.214, 4.811], [9.023, 1.558, 11.667], [7.872, 10.453, 6.809], [5.827, 1.782, 1.842], [0.255, 6.815, 0.022], [2.182, 13.09, 11.745], [13.19, 11.04, 13.527], [12.955, 4.475, 9.419], [0.2, 8.151, 1.947], [10.933, 4.993, 12.298], [6.322, 9.182, 1.631], [4.299, 9.632, 11.525], [7.605, 10.507, 10.703], [9.028, 2.696, 6.396], [5.988, 2.827, 8.685], [7.574, 1.19, 3.218], [2.654, 2.62, 9.951], [3.036, 10.91, 0.869], [13.465, 8.195, 8.741], [2.806, 0.867, 8.338], [8.433, 7.695, 4.588], [5.524, 0.558, 11.731], [3.369, 12.154, 5.992], [6.288, 7.297, 0.094], [2.807, 2.581, 13.57], [1.724, 4.94, 3.858], [6.394, 7.55, 9.319], [12.662, 7.928, 5.264]], "Si": [[6.903, 2.354, 12.077], [1.482, 13.146, 9.56], [3.713, 4.895, 4.882], [8.099, 8.274, 10.636], [3.356, 1.35, 11.728]]}}, "run_times": ["a learned potential's quench at 0.5 K/ps in LAMMPS, 4 melts to a run, 4 runs (400 atoms): 3,691 to 4,980 s each on 4 vCPUs (AMD EPYC, Intel Xeon).", "a learned potential's quench of 6 small cells in LAMMPS (81 atoms): 242 s on 4 vCPUs (AMD EPYC).", "r²SCAN-D3 relaxation, 6 runs (78 to 83 atoms): 701 to 1,202 s each on 16 vCPUs (Intel Xeon).", "r²SCAN-D3 single point, 6 runs (78 to 83 atoms): 10 to 21 s each on 16 vCPUs (AMD EPYC, Intel Xeon).", "HSE06 single point, 6 runs (78 to 83 atoms): 28 to 62 s each on 16 vCPUs (AMD EPYC, Intel Xeon)."]}